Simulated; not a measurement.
{"material": "amorphous Si₇₉Mg₁₁Ti₁₀ oxide", "family": "silicate, aluminate and oxynitride glasses", "design": {"Al": 0, "Mg": 11, "Sr": 0, "La": 0, "Y": 0, "Sc": 0, "Ta": 0, "Ti": 10, "nitrogen": 0}, "nominal_atomic_percent": {"Si": 27.34, "Mg": 3.81, "Ti": 3.46, "O": 65.4}, "method": "One small cell of this glass, which a learned potential quenched from the melt. r²SCAN in the DFT code relaxed the atoms without spin, in a cell whose volume the potential had set, and HSE06 was run on the result. A gap lies between a cell's highest filled and lowest empty levels at Γ, so tail and defect states count. The formation energy is from the elements' crystals and O₂ and N₂ molecules, with no correction. The quench is many orders of magnitude faster than any real melt's, and the glass has no hydrogen or pores, so a deposited film may be denser or lighter. This composition may crystallise or unmix when it is really melted.", "check_against_measurements": "None of these values has been checked against measurements.", "atoms_in_the_cell": {"Mg": 3, "O": 51, "Si": 22, "Ti": 2}, "shows_crystalline_order": false, "formation_energy_ev_per_atom": -2.947, "r2scan_gap_ev": 2.98, "hse06_gap_ev": 4.292, "relaxation": {"converged": true, "steps": 13, "energy_change_ev": -0.123, "largest_force_left_ev_per_angstrom": 0.056}, "structure_from_the_learned_potential": {"cubic_cell_side_angstrom": 10.52, "positions_angstrom": {"Mg": [[4.591, 5.214, 7.906], [1.18, 9.392, 4.046], [9.571, 8.119, 9.77]], "O": [[6.545, 0.725, 4.704], [0.349, 5.196, 5.564], [7.936, 2.822, 7.99], [4.708, 3.449, 1.458], [0.568, 2.524, 5.769], [4.651, 2.364, 3.847], [0.76, 8.959, 8.887], [6.272, 3.034, 5.897], [3.677, 7.0, 8.53], [7.045, 5.117, 7.299], [0.097, 0.361, 7.171], [8.742, 3.742, 5.595], [8.473, 7.209, 8.546], [1.317, 6.783, 7.431], [0.168, 7.891, 5.275], [5.1, 9.679, 9.034], [8.045, 10.289, 2.69], [0.752, 0.965, 9.682], [2.226, 9.116, 2.564], [3.921, 9.162, 6.453], [9.473, 10.098, 0.446], [9.316, 4.366, 9.651], [5.084, 1.592, 10.15], [6.181, 7.493, 7.29], [0.673, 4.263, 1.045], [4.387, 7.644, 1.99], [2.603, 8.097, 0.12], [2.391, 6.696, 4.919], [6.844, 3.548, 10.375], [8.826, 1.889, 10.238], [9.062, 7.344, 3.391], [8.211, 9.199, 5.076], [10.457, 3.617, 3.487], [4.487, 4.08, 9.367], [4.963, 6.739, 4.452], [6.775, 10.256, 0.381], [0.364, 6.503, 10.12], [8.388, 6.766, 5.913], [2.091, 0.269, 5.446], [8.223, 8.116, 1.017], [6.06, 8.911, 3.57], [10.337, 0.21, 4.445], [0.127, 1.741, 1.606], [2.586, 0.266, 7.99], [4.431, 1.227, 6.234], [3.6, 4.771, 3.509], [9.01, 5.692, 1.346], [3.939, 4.963, 6.174], [6.718, 6.554, 2.507], [4.173, 10.044, 0.969], [2.341, 2.773, 2.511]], "Si": [[7.606, 6.687, 7.342], [1.043, 10.507, 8.431], [5.491, 7.453, 3.128], [5.245, 0.026, 10.409], [10.102, 1.097, 0.252], [8.231, 6.862, 2.097], [0.524, 0.898, 5.673], [9.059, 7.834, 4.939], [1.088, 6.592, 5.865], [8.185, 3.193, 9.556], [5.228, 3.198, 10.443], [10.124, 5.199, 0.264], [3.844, 3.339, 2.815], [3.284, 8.746, 1.461], [3.732, 5.734, 4.818], [8.045, 9.752, 1.189], [10.288, 3.77, 5.095], [7.202, 9.947, 4.047], [0.788, 3.106, 2.194], [5.467, 1.859, 5.148], [7.531, 3.672, 6.667], [3.307, 0.132, 6.532]], "Ti": [[1.831, 7.363, 9.168], [4.723, 8.349, 7.877]]}}, "structure_relaxed_by_dft": {"cubic_cell_side_angstrom": 10.52, "positions_angstrom": {"Mg": [[4.579, 5.309, 7.903], [1.216, 9.344, 4.063], [9.531, 8.141, 9.784]], "O": [[6.482, 0.724, 4.672], [0.361, 5.159, 5.515], [8.008, 2.699, 8.022], [4.707, 3.451, 1.444], [0.699, 2.497, 5.715], [4.651, 2.464, 3.888], [0.708, 8.961, 8.868], [6.333, 2.998, 5.936], [3.561, 7.097, 8.486], [7.25, 5.002, 7.374], [0.153, 0.386, 7.152], [8.825, 3.601, 5.618], [8.412, 7.264, 8.56], [1.227, 6.742, 7.437], [0.108, 7.866, 5.279], [5.183, 9.629, 9.068], [8.1, 10.359, 2.709], [0.765, 0.943, 9.673], [2.18, 9.112, 2.517], [4.097, 9.191, 6.439], [9.454, 10.11, 0.432], [9.267, 4.405, 9.643], [5.065, 1.608, 10.098], [6.036, 7.149, 7.445], [0.621, 4.235, 1.023], [4.365, 7.677, 1.927], [2.531, 8.083, 0.108], [2.375, 6.745, 4.942], [6.833, 3.529, 10.348], [8.874, 1.943, 10.333], [8.977, 7.349, 3.418], [8.172, 9.228, 5.093], [10.448, 3.572, 3.463], [4.486, 4.138, 9.361], [4.926, 6.865, 4.434], [6.737, 10.299, 0.468], [0.304, 6.512, 10.139], [8.287, 6.799, 5.935], [2.143, 0.18, 5.46], [8.205, 8.153, 1.04], [6.117, 8.933, 3.439], [10.407, 0.195, 4.436], [0.228, 1.687, 1.617], [2.632, 0.159, 8.004], [4.415, 1.286, 6.253], [3.627, 4.865, 3.479], [8.987, 5.717, 1.356], [3.995, 5.028, 6.147], [6.661, 6.533, 2.461], [4.096, 10.07, 0.912], [2.358, 2.842, 2.533]], "Si": [[7.594, 6.606, 7.398], [1.067, 10.499, 8.418], [5.472, 7.49, 3.068], [5.231, 0.047, 10.407], [10.139, 1.092, 0.266], [8.181, 6.877, 2.097], [0.599, 0.876, 5.651], [8.997, 7.842, 4.962], [1.053, 6.572, 5.859], [8.189, 3.182, 9.569], [5.21, 3.221, 10.414], [10.084, 5.201, 0.268], [3.861, 3.412, 2.816], [3.244, 8.76, 1.42], [3.744, 5.805, 4.811], [8.036, 9.791, 1.217], [10.346, 3.707, 5.075], [7.206, 9.977, 4.021], [0.807, 3.097, 2.184], [5.457, 1.892, 5.159], [7.628, 3.566, 6.703], [3.368, 0.11, 6.539]], "Ti": [[1.759, 7.37, 9.154], [4.75, 8.331, 7.906]]}}, "run_times": ["a learned potential's quench at 7 K/ps in LAMMPS, 4 melts to a run, 4 runs (399 atoms): 4,146 to 4,290 s each on 4 vCPUs (AMD EPYC).", "a learned potential's quench of 6 small cells in LAMMPS (81 atoms): 282 s on 4 vCPUs (AMD EPYC).", "r²SCAN relaxation, 6 runs (78 to 81 atoms): 27 to 182 s each on 16 vCPUs (AMD EPYC, Intel Xeon).", "r²SCAN single point, 6 runs (78 to 81 atoms): 6 to 9 s each on 16 vCPUs (AMD EPYC, Intel Xeon).", "HSE06 single point, 6 runs (78 to 81 atoms): 14 to 37 s each on 16 vCPUs (AMD EPYC, Intel Xeon)."]}